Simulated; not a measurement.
{"title": "Electromigration barriers: the Y vacancy in YSi", "crystal": {"formula": "YSi", "structure": "CrB type", "space group": "Cmcm (63)", "r²SCAN conventional cell's edges in Å, and its angles": [4.285, 10.562, 3.841, 90.0, 90.0, 90.0]}, "method": "Plane-wave PAW DFT in our DFT code, in a periodic cell of 96 sites, at the perfect crystal's lattice at 0 K, with no spin–orbit coupling or zero-point energy. The learned potential PET-MAD proposed the starting structures, and gives none of the values. Structures and vibrations are r²SCAN's, without spin, with 0.25 eV of Gaussian smearing and k-points about 0.23 Å⁻¹ apart. Energies are single points on an interpolated mesh that is three times as fine, extrapolated from 0.15 eV of smearing to none, each with a search for lower electronic and magnetic states at 0.40 Å⁻¹. PBEsol and RPBE take those structures, scaled to their own volumes of the crystal. The smooth cutoff's middle is 360 eV in r²SCAN and 360 eV in the others. Each energy is corrected to zero pressure, by r²SCAN's stress and bulk modulus.", "lab_check": "This method missed its lab check. The main method differed from the measured values of 12 energies of vacancies' formation and migration by 12% on average; 5 elements' activation energies of self-diffusion by 3% on average; 5 elements' diffusion coefficients at high temperatures by a factor of 6.9 on average (all too low); 7 tracers' activation energies in compounds by 27% on average (5 too high); and 4 tracers' diffusion coefficients in compounds by a factor of 110 on average (all too low). Those are in Al, Co, Cu, Mo, MoSi2, Ni2Si, Ni3Al, NiAl, TiAl and W, and we found no firm value for Ru, Rh or Ir. Only the compounds' tracers were outside our limits. Compounds were taken as exactly stoichiometric, though a slight excess of one element can move their energies by more than these misses.", "our_tests": "In r²SCAN, in five or six crystals of high symmetry, cells of over twice the size moved 24 single defects' formation energies by 2% on average (0.13 eV at most), and 10 vacancies' barriers by 2% (0.08 eV). One of those cells' 9 searches for an interstitial missed its lowest form, by 0.2 eV. Denser k-points moved such energies by under 1% on average, and prefactors by up to threefold. A second search, on another potential, repeated 20 of 20 defects' barriers, and VASP's single points differed on 13 by under 1% on average (0.04 eV at most). A search can still miss a lower form or route. ", "about": "As this defect travels it carries 1 Y atom the other way. A migration barrier is the highest saddle of the lowest route found on which the defect advances without end, over the lowest form that has the same atoms, which needn't lie on that route. How much it carries depends on its number too, so the activation energy adds its formation energy, with atoms taken from or given to the bulk. That is an effective energy at 300 °C, with the chemical potentials that the bulk's single defects set at the exact composition. Rates are from classical harmonic transition-state theory, with the forms in equilibrium with each other, and are poor for barriers under about 0.15 eV. All methods use r²SCAN's vibrations of all the free atoms, in which any mode under 1.0 THz counts as that, but for a saddle's unstable one. Diffusion is that of a walk on the listed hops. A hop with no prefactor of its own takes that of r²SCAN's limiting one, and a form with no vibrations of its own takes the entropy of r²SCAN's lowest. The walk's count of parallel paths can be threefold off. The temperatures stand for a working chip, an accelerated test and the hottest step in making its wiring, at zero pressure. The current's force isn't calculated here. Lengths are in Å, volumes in Å³, charges in e and moments in μB. Bader charges are rough, and are left out where the program found their basins unstable.", "search": {"about": "The potential tried hops of near atoms of either element into an empty site, and of two in a chain where one alone fell back. The defect had to stay within about 5 Å across, with at most three further misplaced atoms or empty sites. It sought no saddle over 7 eV. r²SCAN screened the likely hops by single points, and refined the lowest routes by climbing-image elastic bands.", "on the potential": {"forms": 59, "elastic bands": 262}, "in r²SCAN": {"single points": 6, "relaxations": 1, "elastic bands": 2}}, "effective formation energy of its lowest form, eV": {"r²SCAN": 2.08, "PBEsol": 2.26, "RPBE": 1.92, "spread": "0.34 eV, or 16% of their mean size"}, "supercell": [[-8.57, -10.5623, 0.0], [8.57, -10.5623, 0.0], [-8.57, 0.0, 11.5222]], "perfect crystal, in r²SCAN": {"Si": {"mean Bader charge": -1.51, "mean Bader volume": 26.7}, "Y": {"mean Bader charge": 1.51, "mean Bader volume": 16.8}}, "forms, with energies over each method's lowest": [{"form": 1, "energy, eV": {"r²SCAN": 0.0, "PBEsol": 0.0, "RPBE": 0.0}, "in r²SCAN": {"parts": [{"part": "Y vacancy", "neighbours": {"Si": "4 at 2.94, 1 at 3.09, 2 at 3.14", "Y": "2 at 3.46, 4 at 3.65"}, "neighbours in the perfect cell": {"Si": "4 at 2.96, 1 at 3.00, 2 at 3.13", "Y": "2 at 3.53, 4 at 3.69"}, "neighbours' mean Bader charges": {"Si": -1.32, "Y": 1.55}}], "structure": {"elements, in order": "Si48Y47", "positions": [[-10.7126, -9.8537, 10.5621], [-10.7125, -11.3701, 8.6368], [-6.4394, -9.7612, 6.7309], [-6.4275, -11.3539, 4.8008], [-6.4411, -9.7532, 10.562], [-6.436, -11.348, 8.6465], [-4.2845, -4.4847, 6.7153], [-4.288, -6.0788, 4.7956], [-4.2705, -4.4889, 10.562], [-4.2785, -6.081, 8.6355], [-4.2975, -15.047, 6.7292], [-4.288, -16.6413, 4.8064], [-4.3125, -15.0551, 10.5617], [-4.2678, -16.6039, 8.6577], [-2.1429, -9.7534, 2.8645], [-2.1426, -11.37, 0.9651], [-2.1427, -9.7756, 6.7245], [-2.1426, -11.3719, 4.81], [-2.1424, -9.7809, 10.5619], [-2.1425, -11.3729, 8.6447], [0.0126, -4.4842, 2.8728], [-0.0165, -6.0411, 0.9441], [-8.5706, -15.047, 6.7155], [0.0035, -6.0789, 4.7957], [-8.5842, -15.0514, 10.5621], [-8.5765, -16.6433, 8.6355], [-6.4159, -9.7612, 2.8706], [-6.4191, -11.3482, 0.9553], [-0.0005, -15.0471, 2.8866], [-0.0065, -16.6433, 0.9663], [-8.5574, -4.4845, 6.7291], [0.0033, -16.6414, 4.8062], [-8.5424, -4.493, 10.562], [-8.5864, -6.0413, 8.6576], [2.1307, -9.7611, 2.871], [2.134, -11.3478, 0.9554], [2.1542, -9.7614, 6.731], [2.1426, -11.354, 4.8008], [-14.9842, -9.7532, 10.5619], [-6.419, -0.7856, 8.6465], [-4.2843, -15.0469, 2.8867], [-4.2784, -16.6431, 0.9665], [-4.2973, -4.4844, 2.8727], [-4.2682, -6.041, 0.9443], [-2.1425, -20.3378, 2.8772], [6.4275, -11.3727, 0.957], [-10.7125, -9.7537, 6.737], [-10.7125, -11.372, 4.7915], [-10.7125, -14.3684, 8.6301], [-6.4297, -6.7633, 6.7318], [-6.4276, -14.3565, 4.801], [-6.39, -6.7545, 10.5621], [-6.4432, -14.3537, 8.6454], [-4.2833, -1.4789, 6.7181], [-4.2856, -9.0798, 4.8048], [-12.8517, -12.0534, 10.562], [-4.2828, -9.0833, 8.6452], [-4.2889, -12.0493, 6.7288], [-4.2854, -19.6423, 4.797], [-4.2894, -12.0609, 10.562], [-12.8305, -9.0534, 8.6596], [-2.1422, -6.756, 2.8879], [-2.1424, -14.3684, 0.9719], [-2.1425, -6.7689, 6.7152], [-2.1423, -14.3564, 4.7958], [-10.7125, -17.3344, 10.5621], [-2.1425, -14.4284, 8.6784], [-8.5661, -12.0492, 2.8731], [-0.0245, -9.0528, 0.942], [-8.5716, -12.041, 6.7181], [0.0003, -9.0798, 4.8049], [-8.5733, -12.0535, 10.5621], [-0.0024, -9.0831, 8.6452], [-6.4251, -6.7632, 2.8698], [2.1582, -3.7915, 0.9563], [-0.0015, -12.0409, 2.8836], [-0.0023, -19.6455, 0.9564], [0.0039, -12.0493, 6.7288], [-8.5695, -9.0799, 4.7969], [-8.5658, -1.4986, 10.5619], [-8.5945, -9.0531, 8.6598], [2.1403, -6.7632, 2.8703], [2.1268, -14.3537, 0.9564], [-6.425, -17.3256, 6.732], [-6.4276, -3.7942, 4.8008], [-6.4647, -17.3167, 10.5621], [-6.4118, -3.7915, 8.6454], [-4.2836, -12.0411, 2.8837], [4.2874, -9.0832, 0.9565], [4.2812, -12.0492, 2.873], [-4.2607, -9.0529, 0.9419], [-2.1424, -17.3312, 2.8866], [-2.1424, -3.866, 0.923], [-2.1423, -17.3187, 6.7141], [-2.1424, -3.7941, 4.8061]]}}}], "hops, with energies likewise": [{"hop": 1, "from form": 1, "to form": 1, "moves": ["Y goes 3.61 Å along about ⟨212⟩, from Y's site to Y's site"], "saddle, eV": {"r²SCAN": 2.16, "PBEsol": 2.16, "RPBE": 2.04}, "r²SCAN Vineyard prefactor from form 1, THz": 16.0}, {"hop": 2, "from form": 1, "to form": 1, "moves": ["Y goes 3.38 Å along about ⟨01-2⟩, from Y's site to Y's site"], "saddle, eV": {"r²SCAN": 2.62, "PBEsol": 2.67, "RPBE": 2.47}, "r²SCAN Vineyard prefactor from form 1, THz": 11.0}], "directions": {"along a": {"the hops in one period of r²SCAN's route, each in some orientation and sense": [1, 1], "limiting hop": {"r²SCAN": 1, "PBEsol": 1, "RPBE": 1}, "migration barrier, eV": {"r²SCAN": 2.16, "PBEsol": 2.16, "RPBE": 2.04, "spread": "0.12 eV, or 6% of their mean size"}, "activation energy, with its formation, eV": {"r²SCAN": 4.24, "PBEsol": 4.42, "RPBE": 3.96, "spread": "0.46 eV, or 11% of their mean size"}, "r²SCAN migration volume": 5.3, "r²SCAN barrier in the fixed cell, with the structures' own k-points and smearing, eV": {"our DFT code": 2.17, "VASP's single points on our DFT code's structures": 2.17}, "rates": {"r²SCAN unstable mode, i THz": 2.7, "r²SCAN Vineyard prefactor from form 1, in the fixed cell, THz": 16.0, "prefactor with thermal expansion, as used, THz": 48.0, "log10 of the passages over one such saddle each way, per second, over the number of defects in the lowest form": {"100 °C": {"r²SCAN": -15.5, "PBEsol": -15.5, "RPBE": -13.9, "spread": 1.6}, "300 °C": {"r²SCAN": -5.3, "PBEsol": -5.3, "RPBE": -4.2, "spread": 1.1}, "400 °C": {"r²SCAN": -2.5, "PBEsol": -2.5, "RPBE": -1.6, "spread": 0.9}}}, "log10 of the defect's own diffusion coefficient at 300 °C, in cm²/s": {"r²SCAN": -20.4, "PBEsol": -20.3, "RPBE": -19.3}, "limiting saddle, in r²SCAN": {"moving atoms": [{"element": "Y", "off the straight line": 0.0, "neighbours": {"Si": "2 at 2.69, 2 at 3.44", "Y": "2 at 3.37, 2 at 3.58"}, "Bader charge": 1.48, "Bader volume": 19.9}], "structure": {"elements, in order": "Si48Y47", "positions": [[-10.5707, -10.0594, 10.7032], [-10.674, -11.3425, 8.6614], [-6.4354, -9.7413, 6.7275], [-6.4428, -11.3426, 4.8055], [-6.4193, -9.7623, 10.5855], [-6.4188, -11.3336, 8.6502], [-4.2845, -4.4671, 6.7196], [-4.2858, -6.0665, 4.7974], [-4.2734, -4.4797, 10.5557], [-4.29, -6.0649, 8.6349], [-4.3229, -14.9135, 6.6207], [-4.3152, -16.6206, 4.7836], [-4.3235, -15.0634, 10.5422], [-4.4269, -16.3466, 8.5004], [-2.1123, -9.7852, 2.8979], [-2.1046, -11.4924, 1.0607], [-2.1399, -9.764, 6.7283], [-2.1316, -11.3609, 4.8227], [-2.1375, -9.7787, 10.5688], [-2.1541, -11.3639, 8.648], [-0.0082, -4.4911, 2.8539], [-0.0259, -6.0486, 0.9312], [-8.5834, -15.0397, 6.7006], [-0.005, -6.0744, 4.7857], [-8.5787, -15.0723, 10.5534], [-8.5782, -16.6436, 8.6182], [-6.4353, -9.7698, 2.8877], [-6.4262, -11.3443, 0.948], [0.0154, -15.0632, 2.8759], [0.0079, -16.6646, 0.9541], [-8.5712, -4.4993, 6.7335], [0.0078, -16.6361, 4.7938], [-8.5651, -4.4996, 10.5469], [-8.6923, -6.1152, 8.6897], [2.1475, -9.7692, 2.8958], [2.1559, -11.3662, 0.9809], [2.1684, -9.795, 6.7504], [2.1507, -11.3525, 4.8276], [-14.8752, -9.7284, 10.514], [-6.4324, -0.7815, 8.6567], [-4.2959, -15.0449, 2.8588], [-4.2876, -16.6419, 0.9533], [-4.2816, -4.4883, 2.8659], [-4.2515, -6.169, 0.8508], [-2.1417, -20.3395, 2.8841], [6.427, -11.3764, 0.9618], [-10.746, -9.6745, 6.8307], [-10.7159, -11.3552, 4.8156], [-10.712, -14.3487, 8.6319], [-6.4442, -6.7489, 6.7379], [-6.4617, -14.3374, 4.7618], [-6.4043, -6.7595, 10.5578], [-6.4789, -14.3027, 8.6164], [-4.2696, -1.3992, 6.7803], [-4.2839, -9.0704, 4.8031], [-12.8338, -12.0018, 10.5574], [-4.2824, -9.0711, 8.6524], [-4.2949, -11.9997, 6.7109], [-4.2779, -19.6318, 4.8117], [-4.2855, -12.0572, 10.5718], [-11.7838, -7.9218, 9.6019], [-2.1496, -6.7741, 2.8697], [-2.1326, -14.4062, 0.9706], [-2.1508, -6.7583, 6.7131], [-2.131, -14.3472, 4.7682], [-10.7151, -17.3348, 10.5513], [-2.1638, -14.4041, 8.6463], [-8.5805, -12.0489, 2.8772], [0.007, -9.0678, 0.9679], [-8.5771, -12.0192, 6.727], [0.0127, -9.079, 4.8248], [-8.5186, -12.1031, 10.5873], [-0.0232, -9.0841, 8.6459], [-6.4124, -6.771, 2.8684], [2.1445, -3.7913, 0.9347], [0.0342, -12.0684, 2.9197], [0.0167, -19.657, 0.9436], [-0.002, -12.0523, 6.7468], [-8.5851, -9.0725, 4.8131], [-8.5723, -1.502, 10.5545], [-8.5309, -9.0847, 8.6721], [2.1298, -6.7645, 2.8567], [2.1496, -14.3866, 0.9544], [-6.4346, -17.3381, 6.7135], [-6.4171, -3.7946, 4.8043], [-6.4666, -17.3211, 10.5316], [-6.4251, -3.7792, 8.6492], [-4.2965, -12.0586, 2.9133], [4.2933, -9.0852, 0.9684], [4.2932, -12.0612, 2.8812], [-4.2713, -9.1365, 1.0397], [-2.1436, -17.3355, 2.8785], [-2.1579, -3.882, 0.9011], [-2.1563, -17.2694, 6.6419], [-2.1507, -3.7824, 4.8003]]}}}, "along b": {"the hops in one period of r²SCAN's route, each in some orientation and sense": [2, 1], "limiting hop": {"r²SCAN": 2, "PBEsol": 2, "RPBE": 2}, "migration barrier, eV": {"r²SCAN": 2.62, "PBEsol": 2.67, "RPBE": 2.47, "spread": "0.20 eV, or 8% of their mean size"}, "activation energy, with its formation, eV": {"r²SCAN": 4.7, "PBEsol": 4.93, "RPBE": 4.39, "spread": "0.54 eV, or 12% of their mean size"}, "r²SCAN migration volume": 12.5, "r²SCAN barrier in the fixed cell, with the structures' own k-points and smearing, eV": {"our DFT code": 2.62, "VASP's single points on our DFT code's structures": 2.62}, "rates": {"r²SCAN unstable mode, i THz": 3.2, "r²SCAN Vineyard prefactor from form 1, in the fixed cell, THz": 11.0, "prefactor with thermal expansion, as used, THz": 150.0, "log10 of the passages over one such saddle each way, per second, over the number of defects in the lowest form": {"100 °C": {"r²SCAN": -21.3, "PBEsol": -21.9, "RPBE": -19.2, "spread": 2.7}, "300 °C": {"r²SCAN": -8.9, "PBEsol": -9.3, "RPBE": -7.6, "spread": 1.7}, "400 °C": {"r²SCAN": -5.5, "PBEsol": -5.8, "RPBE": -4.3, "spread": 1.5}}}, "log10 of the defect's own diffusion coefficient at 300 °C, in cm²/s": {"r²SCAN": -23.4, "PBEsol": -23.9, "RPBE": -22.1}, "limiting saddle, in r²SCAN": {"moving atoms": [{"element": "Y", "off the straight line": 0.15, "neighbours": {"Si": "2 at 2.73, 2 at 2.80", "Y": "2 at 3.36"}, "Bader charge": 1.59, "Bader volume": 18.3}], "structure": {"elements, in order": "Si48Y47", "positions": [[-10.7085, -9.8521, 10.548], [-10.7027, -11.3878, 8.628], [-6.4109, -9.7933, 6.7325], [-6.3954, -11.3692, 4.8095], [-6.4357, -9.7517, 10.5579], [-6.4175, -11.3721, 8.6477], [-4.2679, -4.4896, 6.7021], [-4.2683, -6.0804, 4.7906], [-4.2506, -4.48, 10.5621], [-4.2506, -6.0824, 8.6416], [-4.2652, -15.1401, 6.7484], [-4.31, -16.6291, 4.7824], [-4.5072, -14.7946, 10.8052], [-4.5071, -16.8928, 8.3978], [-2.148, -9.724, 2.8438], [-2.1414, -11.3526, 0.9579], [-2.1414, -9.7721, 6.7236], [-2.148, -11.4005, 4.8377], [-2.1327, -9.7369, 10.5759], [-2.1385, -11.2727, 8.6558], [0.0307, -4.4794, 2.8714], [-0.0201, -6.0065, 0.927], [-8.5686, -15.0508, 6.6996], [-0.028, -6.0738, 4.7607], [-8.5828, -15.04, 10.5661], [-8.5828, -16.6469, 8.6376], [-6.3954, -9.7554, 2.8721], [-6.4109, -11.3314, 0.9492], [-0.0279, -15.0511, 2.9207], [0.0015, -16.6362, 0.9817], [-8.5902, -4.5557, 6.7546], [0.0306, -16.6452, 4.8102], [-8.4137, -4.4008, 10.6268], [-8.4138, -6.1616, 8.5769], [2.116, -9.7467, 2.8769], [2.1247, -11.3117, 0.9631], [2.1247, -9.813, 6.7185], [2.116, -11.3779, 4.8046], [-14.9875, -9.7527, 10.5561], [-6.4358, -0.8108, 8.6459], [-4.2683, -15.0442, 2.8907], [-4.2679, -16.6352, 0.9793], [-4.31, -4.4955, 2.8989], [-4.2649, -5.9846, 0.9327], [-2.1347, -20.3107, 2.8925], [6.4361, -11.3241, 0.9668], [-10.7039, -9.8006, 6.7149], [-10.7047, -11.3763, 4.7891], [-10.7015, -14.3694, 8.622], [-6.3719, -6.7945, 6.7065], [-6.4099, -14.3608, 4.8097], [-6.3697, -6.7512, 10.5697], [-6.4261, -14.4066, 8.6445], [-4.2856, -1.4967, 6.7047], [-4.2679, -9.0935, 4.804], [-12.8425, -12.0509, 10.5608], [-4.2724, -9.0739, 8.6431], [-4.2578, -12.0949, 6.7619], [-4.2991, -19.6555, 4.7931], [-4.2683, -12.0078, 10.5707], [-12.8382, -9.117, 8.6332], [-2.1464, -6.7472, 2.855], [-2.1344, -14.3577, 0.9751], [-2.1344, -6.767, 6.7063], [-2.1464, -14.3774, 4.8263], [-10.7015, -17.3177, 10.5816], [-2.2923, -15.8433, 9.6019], [-8.5449, -12.0326, 2.8814], [-0.0277, -9.0343, 0.9287], [-8.5543, -12.0591, 6.7122], [-0.0238, -9.0978, 4.7944], [-8.569, -12.0456, 10.5611], [0.0009, -9.079, 8.6426], [-6.4099, -6.7638, 2.8718], [2.1981, -3.7678, 0.9749], [-0.0238, -12.0269, 2.8871], [0.0157, -19.6278, 0.9694], [-0.0277, -12.0904, 6.7528], [-8.5449, -9.092, 4.8004], [-8.586, -1.4896, 10.561], [-8.5859, -9.073, 8.6428], [2.1291, -6.7594, 2.8557], [2.0378, -14.2992, 1.0564], [-6.5323, -17.3877, 6.6251], [-6.4409, -3.8029, 4.8257], [-6.4259, -17.2805, 10.559], [-6.3696, -3.8111, 8.634], [-4.268, -12.0311, 2.8775], [4.2844, -9.0657, 0.9768], [4.2709, -12.0315, 2.8884], [-4.2577, -9.0298, 0.9196], [-2.1382, -17.3348, 2.8913], [-2.1349, -3.7358, 1.0623], [-2.1352, -17.3887, 6.6194], [-2.1382, -3.7899, 4.7902]]}}}, "along c": {"the hops in one period of r²SCAN's route, each in some orientation and sense": [1, 1], "limiting hop": {"r²SCAN": 1, "PBEsol": 1, "RPBE": 1}, "energies and rates": "the same as along a", "log10 of the defect's own diffusion coefficient at 300 °C, in cm²/s": {"r²SCAN": -20.5, "PBEsol": -20.4, "RPBE": -19.4}}}, "for reference, copper's vacancy, calculated alike": {"migration barrier, eV": {"r²SCAN": 0.81, "PBEsol": 0.82, "RPBE": 0.69}, "activation energy, with its formation, eV": {"r²SCAN": 1.96, "PBEsol": 2.07, "RPBE": 1.68}}, "run_times": ["r²SCAN relaxation of the crystal, and its stresses in each functional, in our DFT code (4 atoms): 77 s on 16 vCPUs (AMD EPYC).", "r²SCAN relaxation in our DFT code, 2 runs (95 to 96 atoms): 11 to 39 s each on 16 vCPUs (AMD EPYC, Intel Xeon).", "r²SCAN single point, with a search for lower electronic states, in our DFT code (96 atoms): 1,025 s on 16 vCPUs (AMD EPYC).", "PBEsol single point, with a search for lower electronic states, in our DFT code (96 atoms): 117 s on 16 vCPUs (AMD EPYC).", "RPBE single point, with a search for lower electronic states, in our DFT code (96 atoms): 107 s on 16 vCPUs (AMD EPYC).", "r²SCAN vibrations in our DFT code, 5 runs (95 to 96 atoms): 10 to 237 s each on one H200.", "search for forms and paths on a learned potential (95 atoms): 2,815 s on 16 vCPUs (AMD EPYC).", "r²SCAN single points on proposed structures in our DFT code (95 atoms): 169 s on 16 vCPUs (AMD EPYC).", "r²SCAN climbing-image elastic band in our DFT code, 2 runs (95 atoms): 17 to 18 s each on one H200.", "r²SCAN single point, with a search for lower electronic states, in our DFT code, 3 runs (95 atoms): 22 to 25 s each on one H200.", "PBEsol single point, with a search for lower electronic states, in our DFT code, 3 runs (95 atoms): 11 to 15 s each on one H200.", "RPBE single point, with a search for lower electronic states, in our DFT code, 3 runs (95 atoms): 12 to 20 s each on one H200."]}